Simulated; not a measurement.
{"formula": "LaYPd4Sn2", "space_group": "R-3m", "property": "Bader charges", "method": {"name": "r²SCAN, with Bader's analysis of the density", "program": "our DFT code", "known_error": "In our tests on over 100 crystals, our DFT code's and VASP's mean charges of an element differed by 0.01 e in the median, and by about 0.3 e at most, in perchlorates, where our DFT code's match a calculation with all the electrons."}, "notes": ["A Bader charge is not an oxidation state: in a salt it's usually smaller, and in an alloy it also counts how the atoms share the space.", "Our own script averages the atoms' charges, and gives any maximum of the density on a bond between two like atoms of a non-metal or metalloid to those atoms.", "Electrons between the atoms, as in an electride, count as an atom's unless the density has a maximum there.", "The values leave out spin–orbit coupling."], "values": {"mean_charges_e": {"La": 1.58, "Y": 1.74, "Pd": -0.87, "Sn": 0.09}, "mean_basin_volumes_Å3": {"La": 21.7, "Y": 14.5, "Pd": 21.8, "Sn": 22.3}}, "structure": {"cell": {"a": 4.654, "c": 26.85}, "sites": [["La", "3a", 0, 0, 0], ["Y", "3b", 0, 0, 0.5], ["Pd", "6c", 0, 0, 0.1156], ["Pd", "6c", 0, 0, 0.3957], ["Sn", "6c", 0, 0, 0.2444]], "relaxed_in": "r²SCAN", "starting_structure": "a guess, made by putting other elements into another crystal's structure, and relaxing or resizing it with learned potentials"}, "ground_state": {"method": "r²SCAN", "program": "our DFT code", "energy_above_hull_meV_per_atom": 43, "magnetic_order": "none"}, "run_times": {"this_property": ["Our DFT code, r²SCAN single point with Bader charges (8 atoms, 578 k-points): 35 s on 4 vCPUs (Intel Xeon)."]}}